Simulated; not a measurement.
{"reaction": "Si(CH3)3(N(CH3)2) + Si(OH)(OSiH3)3 → Si(OH)(CH3)3 + Si(OSiH3)3(N(CH3)2)", "site": "Si(OH)(OSiH3)3 stands for a lone silanol. The surface is silica.", "what": "Exchange. It breaks Si–N and Si–O, and makes Si–O and Si–N.", "about": "In area-selective deposition, unwanted growth often starts at a few sites or flaws of the surface that should stay bare. This is one first reaction at such a site, of a precursor, a fragment of one, an inhibitor, a co-reactant or a by-product. The second reactant is a small molecule that stands for one site of a surface, and its other groups only cap the bonds that would go on into the solid. It's free in the gas, so it lacks the solid's stiffness, crowding and neighbouring sites, and a cap that bends round and binds can set a value or a trend. Each molecule is taken as a monomer, though some dimerise, as many of Al's do. The entropies and rates are those of two free molecules, so they don't give a chance of sticking to a surface. The reaction was listed by rule, so the same pair may react faster in another way, and its molecules may never have been made. A complex may be held by a cap, and needn't be the lowest. Formulas show which atoms were joined at the start, and no multiple bonds.", "method": {"program": "PySCF 2.15.1, in Gaussian basis sets with density fitting. Elements beyond Kr have scalar-relativistic core potentials, and lighter ones no relativity.", "search": "The learned potential OrbMol-v2 searched each molecule's shapes, conformers and spins. It sought the path from random guesses with the bonds half made, and by drawing the free molecules together, and followed each saddle down on both sides. Isomers of one complex are taken to interconvert freely.", "structures": "The lowest few forms of each molecule and the lowest path's saddles were relaxed in ωB97X-D3(BJ), in def2-TZVP with def2-SVP on C and H. So were that path's intermediates, and the reactants' complex and the deepest one where the potential binds them by over 34 kJ/mol, in one whole spin. That functional also gave the harmonic vibrations (by finite differences), the dipoles, the Mayer bond orders and the Hirshfeld charges, whose free atoms are spherical, spin-restricted Hartree–Fock ones.", "energies": "Single points on those structures in def2-TZVPD, with no counterpoise correction. ωB97M-V is the main method, and each molecule has the spin that is lowest in it. Open shells are unrestricted, and so is a singlet saddle, pair's complex or molecule with a partly filled d shell, where ωB97X-D3(BJ) finds that lower. Those states were tested for stability only in that functional, from which the others start. The d⁰ molecules of Cr, Ru and Os were tested too, unless a doubt says otherwise, but are taken as open shells only where all four functionals prefer that by 8 kJ/mol or more, since exact exchange favours it. Other singlet molecules are restricted and untested. r²SCAN has no exact exchange, and usually puts barriers too low. Spin–orbit coupling is left out, but for the levels of free O, OH and halogen atoms, which are from separate first-order PBE0 runs in our DFT code.", "thermal_terms": "Ideal gases at 1 bar, of rigid rotors with unscaled harmonic vibrations, each in one conformer. The entropy of modes under about 100 cm⁻¹ is damped by Grimme's formula. All the methods share these terms.", "rates": "Transition-state theory from the free reactants over each saddle, with Eckart's tunnelling. That is in series with their meeting, as hard spheres 5 Å across, and with the products' parting, by detailed balance with such a meeting (or for a single product, with its falling apart at kT/h). They're forward rates, in the limit of high pressure, with any complex in a steady state. An error of 10 kJ/mol changes one eightfold at 300 °C. The shared entropies' error can be tenfold too, and isn't in the spread."}, "known_errors": ["Against measurements on small molecules, ωB97M-V missed three of our five marks. Its reaction enthalpies are off by 7 kJ/mol on average (8%) in 27 cases with no transition metal, which passed, and by 20 (24%) in 14 with one, which missed. Its 16 rates of abstraction are off threefold on average, which passed. Its 12 other rates are off twentyfold, and their changes between like cases by 106%, which missed. The worst are its only two of transition metals: Ti(NMe2)4 with NH3 is ten million times too slow, for no known reason, and Fe(CO)4 with H2, which changes spin, 20,000 times too fast. Its 20 activation energies are off by 7 kJ/mol (42%), which missed. In that order CCSD(T), which lacks that Ti case, is off by 6%, 16%, elevenfold, eightfold and 21%. Four more cases have no calculated rate. Nearly all the rates are of silanes and germanes, and none is of Mo, W, Ru, Rh or Ir, nor of an exchange between centres, a silylation, an addition to an oxo or a transfer of O.", "In 47 random cases with a rate, most of them small, a separate search from other random starts gave one over ten times higher in 1 (2%), by 300,000 times, and over ten times lower in 2.", "DFT refines only the potential's lowest saddle for a stage, unless that fails. ", "No site's model was checked against a measurement on a surface. So a small difference between two sites may be chance."], "molecules": {"Si(CH3)3(N(CH3)2)": {"spin": "singlet", "reacting_bonds": ["Si–N 1.74 Å, order 1.07"], "charges_e": ["Si +0.41"], "dipole_D": 0.31, "symmetry_number": 1}, "Si(OH)(OSiH3)3": {"spin": "singlet", "reacting_bonds": ["Si–O 1.63 Å, order 1.34"], "charges_e": ["Si +0.61"], "dipole_D": 0.85, "symmetry_number": 1}, "Si(OH)(CH3)3": {"spin": "singlet", "reacting_bonds": ["Si–O 1.66 Å, order 1.19"], "charges_e": ["Si +0.44"], "dipole_D": 1.38, "symmetry_number": 1}, "Si(OSiH3)3(N(CH3)2)": {"spin": "singlet", "reacting_bonds": ["Si–N 1.69 Å, order 1.21"], "charges_e": ["Si +0.57"], "dipole_D": 1.27, "symmetry_number": 1}}, "reaction_enthalpy_at_298_K_kJ_mol": {"ωB97M-V": -7.2, "PW6B95-D3(BJ)": -8.4, "PBE0-D3(BJ)": -7.8, "r²SCAN-D4": -7.1, "range": "1.3 kJ/mol, of values near zero", "signs": "agree"}, "of_which_zero_point_kJ_mol": 0.1, "reaction_entropy_at_298_K_J_mol_K": -6.2, "ωB97M-V_reaction_free_energy_at_1_bar_kJ_mol": {"100 °C": -5.1, "200 °C": -4.8, "300 °C": -4.5, "400 °C": -4.3}, "paths": [{"whole_spin": "singlet", "tries": 224, "path": "The lowest found. A lower one may exist.", "stages": [{"saddle_between": "the reactants' complex and the products' complex, by descents on the potential, whose saddle is like this one", "imaginary_mode_cm-1": "85i", "enthalpy_over_the_free_reactants_at_298_K_kJ_mol": {"ωB97M-V": 61.6, "PW6B95-D3(BJ)": 59.3, "PBE0-D3(BJ)": 65.5, "r²SCAN-D4": 68.4, "range": "9.1 kJ/mol, 14% of their mean size", "signs": "agree"}, "of_which_zero_point_kJ_mol": 16.7, "entropy_at_298_K_J_mol_K": -283.0, "parting": ["Si–N 2.01 Å, order 0.64", "Si–O 1.84 Å, order 0.71"], "forming": ["Si–O 1.92 Å, order 0.60", "Si–N 1.85 Å, order 0.80"], "charge_on_the_first_reactants_atoms_e": 0.18, "structure_Å": "C 0.00 0.00 0.00; H 0.86 0.64 -0.25; H 0.36 -1.03 0.17; H -0.46 0.38 0.92; N -0.98 0.02 -1.11; C -2.21 -0.71 -0.70; H -2.77 -0.11 0.03; H -2.84 -0.89 -1.58; H -1.94 -1.68 -0.26; Si -1.34 1.90 -1.71; C -2.94 1.68 -2.67; H -3.22 2.65 -3.11; H -2.85 0.96 -3.49; H -3.77 1.37 -2.02; C -1.81 2.47 0.05; H -0.92 2.81 0.61; H -2.46 3.35 -0.08; H -2.35 1.76 0.69; C -0.50 3.53 -2.19; H -0.38 3.65 -3.28; H -1.08 4.39 -1.82; H 0.50 3.60 -1.75; O -0.10 1.08 -2.92; H -0.04 1.42 -3.82; Si -0.19 -0.73 -2.60; O -0.38 -2.33 -2.05; Si 0.72 -3.51 -1.85; H 1.66 -3.19 -0.74; H 1.51 -3.77 -3.08; H -0.01 -4.75 -1.49; O 1.47 -0.83 -2.66; Si 2.66 0.26 -2.93; H 3.94 -0.48 -2.98; H 2.72 1.26 -1.83; H 2.47 0.98 -4.22; O -1.09 -0.92 -3.97; Si -1.84 -2.29 -4.49; H -0.89 -3.42 -4.67; H -2.92 -2.69 -3.55; H -2.45 -1.97 -5.80"}], "lowest_complexes_found": [{"what": "the reactants' complex", "enthalpy_over_the_free_reactants_at_298_K_kJ_mol": {"ωB97M-V": -50.5, "PW6B95-D3(BJ)": -49.7, "PBE0-D3(BJ)": -55.1, "r²SCAN-D4": -54.2, "range": "5.4 kJ/mol, 10% of their mean size", "signs": "agree"}, "entropy_at_298_K_J_mol_K": -203.0, "parting": ["Si–N 1.76 Å, order 0.93", "Si–O 1.61 Å, order 1.35"], "forming": ["Si–O 3.60 Å, order 0.02", "Si–N 3.80 Å, order 0.00"], "other_bonds_between_the_two": ["N–H 1.72 Å, order 0.12"], "charge_on_the_first_reactants_atoms_e": 0.17}]}], "rates": {"°C": [100, 200, 300, 400], "log10_rate_constant_cm3_per_molecule_and_s": {"ωB97M-V": [-29.7, -27.5, -26.0, -24.9], "PW6B95-D3(BJ)": [-29.3, -27.2, -25.8, -24.7], "PBE0-D3(BJ)": [-30.2, -27.9, -26.4, -25.2], "r²SCAN-D4": [-30.6, -28.2, -26.6, -25.5], "range": [1.3, 1.0, 0.8, 0.8]}, "ωB97M-V_log10_chance_per_collision": [-20.1, -18.0, -16.5, -15.5], "ωB97M-V_limited_at_300_°C_by": "a saddle", "ωB97M-V_tunnelling_factor_at_the_highest_saddle": [1.0, 1.0, 1.0, 1.0]}, "doubts": ["Some of these results are doubtful; see the notes after them."], "notes_on_the_results": {"doubts": ["On the potential the singlet saddle's descent towards the reactants stops in a strained form, about 43 kJ/mol over them. The way between the two wasn't sought, so the barrier may be higher."]}, "run_times": ["search over shapes, conformers and spins, with the learned potential OrbMol-v2, 3 runs (15 to 22 atoms): 31 to 74 s each on 4 vCPUs (AMD EPYC).", "ωB97X-D3(BJ) relaxations and vibrations, and single points in four functionals, in PySCF, 2 runs (15 to 22 atoms): 237 to 660 s each on 8 vCPUs (AMD EPYC, Intel Xeon).", "ωB97X-D3(BJ) relaxations and vibrations, and single points in four functionals, in PySCF, 2 runs (18 to 25 atoms): 841 to 3,563 s each on 16 vCPUs (AMD EPYC).", "search over shapes, conformers and spins, with the learned potential OrbMol-v2 (25 atoms): 79 s on 16 vCPUs (Intel Xeon).", "search for a reaction's path, with the learned potential OrbMol-v2, 2 runs (40 atoms): 2,569 to 2,613 s each on 16 vCPUs (AMD EPYC).", "ωB97X-D3(BJ) saddle search and vibrations, and single points in four functionals, in PySCF (40 atoms): 6,456 s on 32 vCPUs (AMD EPYC).", "ωB97X-D3(BJ) relaxation of a complex, its vibrations, and single points in four functionals, in PySCF (40 atoms): 7,008 s on 32 vCPUs (AMD EPYC)."]}